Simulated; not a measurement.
{"formula": "SrAu4", "space_group": "I4/mmm", "property": "plasma frequency and Fermi velocity", "method": {"name": "r²SCAN", "program": "The DFT code and BoltzTraP2 26.3.1", "known_error": "In our tests on 28 metals, its plasma frequencies missed the measured ones by 13% in the median and were mostly too high, most of all in the magnets Fe and FeSn, at 1.7 and 2.6 times the measured."}, "notes": ["BoltzTraP2 interpolated the bands from 434 irreducible k-points. The sums over the Fermi surface are at 300 K, without spin–orbit coupling. The plasma frequency is Drude's, unscreened. All electrons are taken to have one mean free path λ, which isn't calculated. Correlations that make electrons heavier are left out."], "structure": {"cell": {"a": 6.571, "c": 5.081}, "sites": [["Sr", "2a", 0, 0, 0], ["Au", "8j", 0.2011, 0.5, 0]], "relaxed_in": "r²SCAN", "starting_structure": "a guess, made by putting other elements into another crystal's structure, and relaxing or resizing it with learned potentials"}, "values": {"plasma_frequency_eV": 5.12, "rms_fermi_velocity_1e5_m_per_s": 9.12, "resistivity_times_mean_free_path_1e-16_ohm_m2": 17.5, "lowest_plasma_frequency_eV": 5.02, "highest_plasma_frequency_eV": 5.31, "resistivity_times_mean_free_path_along_best_axis_1e-16_ohm_m2": 17.4, "resistivity_times_mean_free_path_along_worst_axis_1e-16_ohm_m2": 17.6}, "ground_state": {"method": "r²SCAN", "program": "dft", "energy_above_hull_meV_per_atom": 61, "magnetic_order": "none"}, "notes_on_the_results": {"notes": ["The plasma frequency is 5.02 eV in the ab plane and 5.31 along c, with a root mean square of 5.12. On their own k-mesh, these sums have 0.26 states per eV and atom at the Fermi level.", "The resistivity times λ is 17.6 × 10⁻¹⁶ Ω m² in the ab plane and 17.4 along c, with a harmonic mean of 17.5."]}, "run_times": {"this_property": ["r²SCAN single point with band energies, 4 runs (5 atoms, 8×8×8 k-mesh): from 13 s (bands at 75 k-points) to 24 s (bands at 320 k-points) on 4 vCPUs (Intel Xeon), summing to 72 s.", "r²SCAN single point with band energies (5 atoms, 8×8×8 k-mesh, bands at 434 k-points): 10 s on 16 vCPUs (Intel Xeon).", "BoltzTraP2, band interpolation and Boltzmann transport, 3 runs (5 atoms, 4 bands): from 11 s (434 irreducible k-points) to 15 s (196 irreducible k-points) on 4 vCPUs (Intel Xeon), summing to 39 s.", "Together these used 10 vCPU-minutes."]}}